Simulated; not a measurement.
{"material": "Pca2₁ HfO₂(100) on Pnna GeAsSe(001)", "family": "junctions of semiconductors and insulators", "design": {"substrate": "GeAsSe", "film": "HfO2 Pca2_1", "fit": 1}, "method": "One abrupt interface between two stoichiometric slabs in vacuum, at 0 K, with the film strained to the substrate. Indices are on the axes of each space group's standard setting. Each crystal was relaxed beforehand in r²SCAN+rVV10 in VASP. The learned potential PET-MAD ranked its faces and endings, and with D3 chose the arrangement, and but for magnetic metals and some other magnets set the film's thinning and inner displacements and each slab's far face, which DFT holds as they are. r²SCAN+rVV10 in our DFT code (PAW, 480 eV, dipole correction) relaxed up to 6 Å on each side of the interface, and the same atoms of each slab alone, for up to three pairs of endings. The values are those of the pair with the highest work of separation less the cost of its two cuts, which is the potential's less what the bare slabs gain in DFT. Band edges are those of the unstrained bulk crystals in HSE06, plus any spin–orbit shift from r²SCAN in VASP, lined up by the atoms' potentials in each slab's middle, and followed to the interface along any field there.", "check_against_measurements": {"summary": "The valence offsets were compared with published measurements on 103 pairs, whatever face was measured, and the conduction offsets on 40, many of them derived from measured gaps. They were 0.91 and 0.93 eV off (root mean square). Half of the valence offsets were within 0.38 eV, but 19 missed by over 1 eV, and the worst by 3.9 eV. Sorted afterwards, those with a face that is said to be made neutral by a partly filled plane, or with a warning of a field, did no better than predicting no change, and those with a gap of over 6 eV were about 1.2 eV off. The work and the dipole are unchecked. About a fifth of the library was added after this comparison: most of its magnets, ordered alloys and semimetals, every crystal of over 24 atoms, and those with Pr, Nd or a noble gas.", "properties": {"valence offset": {"bar": "missed, with a mean error in a change of 0.92 eV, against a bar of 0.35 and 1.76 for predicting no change", "least_change_taken_as_resolved": "0.95 eV"}, "conduction offset": {"bar": "missed, with a mean error in a change of 0.70 eV, against a bar of 0.35 and 1.42 for predicting no change", "least_change_taken_as_resolved": "0.95 eV"}}}, "warnings": ["Nothing tests how far the two crystals would react in time, or whether this interface could be grown. Other faces, endings or oxygen contents can give very different values."], "caution": "Some of these results are doubtful; see the notes after them.", "substrate": {"formula": "GeAsSe", "space_group": "Pnna", "lattice_lengths_A": [5.091, 10.189, 11.843], "face": "(001)", "cells_in_the_ending": 1, "outer_planes_before_relaxing": "As₂Se₂, Ge₃ at 1.6 Å, Ge at 1.8 Å", "on_the_relaxed_bare_face": "each element's outermost atom lies at a depth of 0.0 Å for Se, 0.3 Å for As and 1.5 Å for Ge", "hse06_gap_eV": 2.28, "r2scan_rvv10_gap_without_spin_orbit_coupling_eV": 1.83, "spin_orbit_coupling_included": true, "bare_ionisation_energy_eV": 6.04, "bare_electron_affinity_eV": 3.76}, "film": {"formula": "HfO2", "space_group": "Pca2_1", "lattice_lengths_A": [5.223, 5.015, 5.037], "face": "(100)", "cells_in_the_ending": 1, "outer_planes_before_relaxing": "O, O at 0.5 Å, Hf at 1.1 Å, Hf at 1.4 Å (the cut goes through a plane of O₂, and leaves it partly filled, with O)", "on_the_relaxed_bare_face": "each element's outermost atom lies at a depth of 0.0 Å for O and 0.9 Å for Hf", "note": "The lattice lengths are the unstrained crystal's, and the bare levels the strained film's.", "hse06_gap_eV": 6.04, "r2scan_rvv10_gap_without_spin_orbit_coupling_eV": 4.95, "spin_orbit_coupling_included": true, "bare_ionisation_energy_eV": 8.82, "bare_electron_affinity_eV": 2.78}, "fit": "2 cells of HfO₂(100) on 1 of GeAsSe(001), with [010] along [100], in 51.9 Å² and 132 atoms; the film is strained by +1.5% and +1.1% in the plane and −0.7% along its normal", "values": {"valence_offset_eV": -1.85, "conduction_offset_eV": 1.91, "work_of_separation_J_per_m2": 0.51, "shortest_distance_across_A": 2.93, "interface_dipole_eV": 0.93, "alignment": "straddling (type I), with the lower conduction edge in GeAsSe and the higher valence edge in GeAsSe"}, "standard_errors": {}, "definitions": {"valence_offset_eV": "The film's valence edge less the substrate's.", "conduction_offset_eV": "The film's conduction edge less the substrate's.", "work_of_separation_J_per_m2": "The energy to part the interface into two relaxed slabs, with the film still strained.", "shortest_distance_across_A": "The shortest distance between an atom of the substrate and one of the film.", "interface_dipole_eV": "How far joining raises the film's levels against the substrate's, from where a common vacuum level puts them."}, "search": ["the learned potential PET-MAD, with D3's dispersion, relaxed 32 placings, and has a work of separation of 0.50 J/m² for this one", "GeAsSe ends, before relaxing and in one cell of its face, in As₂Se₂, Ge₃ at 1.6 Å, Ge at 1.8 Å", "HfO₂ ends, before relaxing and in one cell of its face, in O, O at 0.5 Å, Hf at 1.1 Å, Hf at 1.4 Å (the cut goes through a plane of O₂, and leaves it partly filled, with O)"], "other_endings": [], "bonding": "shortest distance across 2.93 Å (O–Se, the film's atom first); contacts within 1.17 times their covalent radii and 0.7 Å of both atoms' shortest: Hf–As 3.9 per nm² at 3.20–3.23 Å, Hf–Se 3.9 per nm² at 3.25–3.29 Å", "structure": {"cell_A": [[5.091, 0.0, 0.0], [0.0, 10.189, 0.0], [0.0, 0.0, 53.76]], "symbols": "Se Se As As Ge Ge Ge Ge As As Se Se Se Se As As Ge Ge Ge Ge As As Se Se Se Se As As Ge Ge Ge Ge As As Se Se Se Se As As Ge Ge Ge Ge As As Se Se O O Hf Hf O O O O Hf Hf O O O O Hf Hf O O O O Hf Hf O O O O Hf Hf O O O O Hf Hf O O O O Hf Hf O O O O Hf Hf O O O O Hf Hf O O O O Hf Hf O O O O Hf Hf O O O O Hf Hf O O O O Hf Hf O O O O Hf Hf O O", "substrate_atoms": 48, "positions_from_the_learned_potential_A": [[4.74, 1.58, 6.56], [2.9, 8.61, 6.56], [0.4, 5.96, 6.84], [2.15, 4.23, 6.84], [3.82, 10.19, 8.04], [1.52, 7.64, 8.24], [1.03, 2.56, 8.24], [3.82, 5.1, 8.44], [0.41, 9.31, 9.64], [2.15, 0.88, 9.64], [4.72, 3.49, 9.92], [2.92, 6.7, 9.92], [0.36, 6.69, 12.54], [2.18, 3.5, 12.54], [4.69, 0.87, 12.77], [2.95, 9.32, 12.77], [1.27, 5.09, 14.02], [3.6, 2.55, 14.2], [4.04, 7.64, 14.2], [1.27, 0.0, 14.38], [4.69, 4.22, 15.63], [2.95, 5.97, 15.63], [0.36, 8.6, 15.86], [2.18, 1.59, 15.86], [4.73, 1.59, 18.46], [2.91, 8.6, 18.46], [0.4, 5.97, 18.7], [2.15, 4.22, 18.7], [3.82, 0.0, 19.95], [1.5, 7.64, 20.12], [1.05, 2.55, 20.12], [3.82, 5.09, 20.3], [0.4, 9.32, 21.55], [2.15, 0.87, 21.55], [4.73, 3.5, 21.78], [2.91, 6.69, 21.78], [0.34, 6.66, 24.45], [2.19, 3.52, 24.43], [4.68, 0.87, 24.6], [2.93, 9.28, 24.62], [1.27, 5.08, 25.94], [3.62, 2.52, 26.06], [4.0, 7.64, 26.09], [1.26, 0.0, 26.18], [4.69, 4.18, 27.49], [2.93, 5.95, 27.5], [0.35, 8.64, 27.69], [2.18, 1.55, 27.67], [5.03, 3.81, 47.2], [2.43, 1.11, 47.02], [1.15, 2.53, 46.28], [3.77, 10.1, 46.11], [2.67, 3.46, 45.42], [5.09, 1.26, 45.2], [0.03, 3.79, 44.63], [2.69, 0.84, 44.32], [3.8, 2.5, 43.71], [1.14, 10.1, 43.4], [2.16, 3.29, 42.82], [4.85, 1.22, 42.43], [4.85, 3.75, 42.09], [2.13, 0.69, 41.64], [1.12, 2.49, 41.11], [3.83, 10.13, 40.78], [2.82, 3.24, 40.24], [0.12, 1.22, 39.73], [0.12, 3.77, 39.56], [2.82, 0.69, 39.05], [3.83, 2.49, 38.52], [1.12, 10.13, 38.18], [2.13, 3.24, 37.65], [4.83, 1.22, 37.14], [4.83, 3.77, 36.96], [2.13, 0.69, 36.46], [1.12, 2.49, 35.92], [3.83, 10.13, 35.59], [2.82, 3.24, 35.06], [0.11, 1.21, 34.59], [0.1, 3.77, 34.27], [2.79, 0.75, 33.87], [3.8, 2.47, 33.3], [1.14, 10.16, 32.98], [2.24, 3.39, 32.4], [4.95, 1.29, 32.05], [4.96, 3.86, 31.51], [2.3, 0.92, 31.25], [1.21, 2.51, 30.63], [3.84, 0.04, 30.35], [2.51, 3.72, 29.7], [5.0, 1.41, 29.49], [5.03, 8.9, 47.2], [2.43, 6.21, 47.02], [1.15, 7.62, 46.28], [3.77, 5.01, 46.11], [2.67, 8.55, 45.42], [5.09, 6.35, 45.2], [0.03, 8.88, 44.63], [2.69, 5.93, 44.32], [3.8, 7.59, 43.71], [1.14, 5.01, 43.4], [2.16, 8.38, 42.82], [4.85, 6.31, 42.43], [4.85, 8.85, 42.09], [2.13, 5.78, 41.64], [1.12, 7.58, 41.11], [3.83, 5.04, 40.78], [2.82, 8.34, 40.24], [0.12, 6.31, 39.73], [0.12, 8.86, 39.56], [2.82, 5.79, 39.05], [3.83, 7.59, 38.52], [1.12, 5.04, 38.18], [2.13, 8.33, 37.65], [4.83, 6.31, 37.14], [4.83, 8.86, 36.96], [2.13, 5.78, 36.46], [1.12, 7.58, 35.92], [3.83, 5.04, 35.59], [2.82, 8.34, 35.06], [0.11, 6.3, 34.6], [0.09, 8.86, 34.25], [2.79, 5.84, 33.89], [3.8, 7.56, 33.3], [1.14, 5.07, 32.99], [2.26, 8.49, 32.39], [4.96, 6.39, 32.06], [5.0, 8.98, 31.45], [2.32, 6.04, 31.3], [1.25, 7.62, 30.62], [3.84, 5.14, 30.41], [2.6, 8.75, 29.68], [0.01, 6.4, 29.5]], "relaxed_positions_A": [[4.74, 1.58, 6.56], [2.9, 8.61, 6.56], [0.4, 5.96, 6.84], [2.15, 4.23, 6.84], [3.82, 10.19, 8.04], [1.52, 7.64, 8.24], [1.03, 2.56, 8.24], [3.82, 5.1, 8.44], [0.41, 9.31, 9.64], [2.15, 0.88, 9.64], [4.72, 3.49, 9.92], [2.92, 6.7, 9.92], [0.36, 6.69, 12.54], [2.18, 3.5, 12.54], [4.69, 0.87, 12.77], [2.95, 9.32, 12.77], [1.27, 5.09, 14.02], [3.6, 2.55, 14.2], [4.04, 7.64, 14.2], [1.27, 0.0, 14.38], [4.69, 4.22, 15.63], [2.95, 5.97, 15.63], [0.36, 8.6, 15.86], [2.18, 1.59, 15.86], [4.73, 1.59, 18.46], [2.91, 8.6, 18.46], [0.4, 5.97, 18.7], [2.15, 4.22, 18.7], [3.82, 0.0, 19.95], [1.5, 7.64, 20.12], [1.05, 2.55, 20.12], [3.82, 5.09, 20.3], [0.4, 9.32, 21.55], [2.15, 0.87, 21.55], [4.73, 3.5, 21.78], [2.91, 6.69, 21.78], [0.34, 6.67, 24.43], [2.17, 3.49, 24.41], [4.66, 0.85, 24.57], [2.92, 9.28, 24.6], [1.26, 5.07, 25.9], [3.62, 2.51, 26.03], [3.99, 7.63, 26.08], [1.24, -0.0, 26.16], [4.68, 4.19, 27.47], [2.93, 5.93, 27.48], [0.34, 8.63, 27.67], [2.17, 1.56, 27.64], [5.06, 3.84, 47.21], [2.46, 1.14, 47.03], [1.17, 2.55, 46.28], [3.79, 10.13, 46.12], [2.7, 3.49, 45.43], [5.11, 1.29, 45.21], [0.05, 3.82, 44.64], [2.71, 0.87, 44.32], [3.83, 2.53, 43.72], [1.17, 10.13, 43.41], [2.19, 3.32, 42.83], [4.88, 1.24, 42.44], [4.87, 3.78, 42.1], [2.16, 0.72, 41.65], [1.14, 2.52, 41.12], [3.85, 10.16, 40.78], [2.84, 3.27, 40.25], [0.14, 1.25, 39.74], [0.14, 3.8, 39.57], [2.84, 0.72, 39.06], [3.86, 2.52, 38.52], [1.14, 10.16, 38.19], [2.15, 3.27, 37.66], [4.86, 1.25, 37.15], [4.86, 3.8, 36.97], [2.16, 0.72, 36.47], [1.14, 2.52, 35.93], [3.85, 10.16, 35.6], [2.84, 3.27, 35.06], [0.14, 1.24, 34.61], [0.12, 3.8, 34.29], [2.82, 0.76, 33.88], [3.83, 2.5, 33.31], [1.17, 10.18, 32.99], [2.23, 3.37, 32.43], [4.94, 1.28, 32.07], [4.94, 3.85, 31.55], [2.29, 0.92, 31.27], [1.19, 2.51, 30.64], [3.84, 0.04, 30.39], [2.51, 3.72, 29.75], [5.0, 1.39, 29.51], [5.06, 8.93, 47.21], [2.46, 6.23, 47.03], [1.17, 7.65, 46.28], [3.79, 5.04, 46.12], [2.7, 8.58, 45.43], [5.11, 6.38, 45.21], [0.05, 8.91, 44.64], [2.71, 5.96, 44.32], [3.83, 7.62, 43.72], [1.17, 5.04, 43.41], [2.19, 8.41, 42.83], [4.88, 6.34, 42.44], [4.87, 8.88, 42.1], [2.16, 5.81, 41.65], [1.14, 7.61, 41.12], [3.85, 5.07, 40.78], [2.84, 8.36, 40.25], [0.14, 6.34, 39.74], [0.14, 8.89, 39.57], [2.84, 5.82, 39.06], [3.86, 7.61, 38.52], [1.14, 5.07, 38.19], [2.15, 8.36, 37.66], [4.86, 6.34, 37.15], [4.86, 8.89, 36.97], [2.16, 5.81, 36.47], [1.14, 7.61, 35.93], [3.85, 5.07, 35.6], [2.84, 8.36, 35.06], [0.14, 6.33, 34.61], [0.12, 8.89, 34.27], [2.82, 5.85, 33.9], [3.83, 7.59, 33.31], [1.17, 5.08, 33.01], [2.25, 8.49, 32.42], [4.95, 6.38, 32.08], [4.98, 8.96, 31.49], [2.32, 6.04, 31.32], [1.24, 7.61, 30.63], [3.84, 5.14, 30.44], [2.6, 8.75, 29.72], [0.01, 6.39, 29.53]], "largest_force_eV_per_A": 0.039}, "notes_on_the_results": {"warnings": ["HfO₂'s bare levels, and so the dipole, are those of its partly filled plane, and may be far from a real surface's. So may the line-up, where the crystals hardly bond."]}, "run_times": ["structure search with the learned potential PET-MAD and D3 (132 atoms): 252 s on 16 vCPUs (AMD EPYC).", "r²SCAN+rVV10 potentials and edges of a bulk crystal in our DFT code, 2 runs (12 to 24 atoms): 10 to 32 s each on 16 vCPUs (Intel Xeon).", "HSE06 band edges of a bulk crystal in our DFT code (24 atoms): 33 s on 60 vCPUs (Intel Xeon).", "HSE06 band edges of a bulk crystal in our DFT code (12 atoms): 11 s on 16 vCPUs (AMD EPYC).", "r²SCAN+rVV10 relaxation of a slab in our DFT code, 3 runs (48 to 132 atoms): 31 to 585 s each on 16 vCPUs (AMD EPYC, Intel Xeon).", "r²SCAN+rVV10 single point of a slab in our DFT code, 3 runs (48 to 132 atoms): 18 to 193 s each on 16 vCPUs (AMD EPYC)."]}